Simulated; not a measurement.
{"formula": "Tc2O2F3", "space_group": "C2/c", "property": "magnetic ordering temperature, exchange couplings and magnons", "method": {"name": "r²SCAN fit to collinear orders' energies, with a classical Monte Carlo", "program": "The DFT code and UppASD 6.0.2", "known_error": "On insulators in our tests, it came within a quarter of the measured ordering temperature for 8 of 17, and was mostly too high."}, "notes": ["The Curie–Weiss temperature is much rougher than an ordering temperature, and can have the wrong sign where couplings compete.", "A coupling's neighbours are the number of such pairs that an atom of its first site has, on average.", "With the same couplings, quantum spins S would have mean-field and Curie–Weiss temperatures (S + 1)/S times as large as these classical ones.", "The remaining notes are on the crystal's structure and ground state.", "r²SCAN can choose the wrong magnetic order, or give one to a crystal that really has none."], "caution": "Some of these results are doubtful; see the notes after them.", "structure": {"cell": {"a": 12.449, "b": 5.001, "c": 5.491, "beta": 108.63}, "sites": [["Tc", "8f", 0.1604, 0.2461, 0.3237], ["O", "8f", 0.1984, 0.069, 0.661], ["F", "4e", 0, 0.0983, 0.25], ["F", "8f", 0.104, 0.4287, 0.9763]], "relaxed_in": "r²SCAN", "starting_structure": "a guess, made by putting other elements into another crystal's structure, and relaxing or resizing it with learned potentials"}, "values": {"neel_temperature_K": 135, "mean_field_temperature_K": 548, "curie_weiss_temperature_K": 199, "model_keeps_the_order": true, "magnon_bandwidth_meV": 360, "fastest_magnon_speed_km_per_s": 28, "mean_spins_with_what_they_induce_μB": {"Tc": 1.3}, "chief_couplings": [{"pair": "Tc–Tc", "distance_Å": 2.44, "neighbours": 1, "spins": "parallel", "J_meV": 96.6}, {"pair": "Tc–Tc", "distance_Å": 3.61, "neighbours": 2, "spins": "opposed", "J_meV": -8.7}, {"pair": "Tc–Tc", "distance_Å": 3.69, "neighbours": 2, "spins": "opposed", "J_meV": -13.9}]}, "ground_state": {"method": "r²SCAN", "program": "dft", "energy_above_hull_meV_per_atom": 0, "magnetic_order": "antiferromagnetic"}, "notes_on_the_results": {"notes": ["The couplings are from the energies of collinear orders, with the relaxed crystal held. 27 runs were made, in cells of up to 28 atoms, of which 7 are left out, for moments that changed their sizes or directions. The k-meshes have 60 to 120 points.", "They are fitted to E = −Σ J e·e over pairs of unit vectors, so a positive J favours parallel spins. There are 7 couplings, out to 5.0 Å, which take in those of longer bonds. Of the couplings, 4 are too small to tell from none, and taken as none. The fit misses the energies by 4.8 meV per spin, where those energies span 120 meV per spin. So large a misfit could hide weak couplings that matter, so the results are rough.", "All of one atom's couplings add up to: Tc +142 meV. In such a sum each counts as positive where it favours this order. In the model, parallel spins lie 45 meV per spin above this order, with the structure held.", "In the model this order is stable against every small turn, so no spiral, canting or other order lies lower.", "In one direction its order has next to no stiffness, since its layers or chains are hardly coupled or since couplings cancel, and a lone layer or chain of such spins never quite orders. So the Monte Carlo's figure is only an estimate: the temperature at which the order spreads across the finite sample that was simulated, or across one of its layers. Whether and where the real crystal orders would depend on its anisotropy and on quantum fluctuations, which are left out.", "The magnons are from linear spin-wave theory without anisotropy. The long waves' speed in the slowest direction couldn't be settled.", "The remaining notes are on the crystal's structure and ground state.", "Without a U, the gap in r²SCAN of a compound with moments on an open d shell can be several times too narrow."]}, "run_times": {"this_property": ["r²SCAN single point, 24 runs (spin-polarised): from 12 s (14 atoms, 120 k-points) to 54 s (28 atoms, 60 k-points) on 16 vCPUs, summing to 11 min.", "r²SCAN single point, 3 runs (14 atoms, 120 k-points, spin-polarised): 31 to 62 s each on 4 vCPUs (Intel Xeon), summing to 2.6 min.", "UppASD, classical Heisenberg Monte Carlo temperature scan with the model's ground state and spin waves (8 spins and 20 couplings per cell, supercells of some thousands of spins): 42 s on 16 vCPUs (AMD EPYC).", "Together these used 3.3 vCPU-hours."]}}